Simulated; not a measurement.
{"property": "ideal shear strength", "host": "Pd", "host_structure": "fcc", "load": "shear on (1 1 1) along [-1 -1 2]", "series": ["Ideal strengths of fcc Pd", "The ideal strength of fcc crystals in shear on (1 1 1) along [-1 -1 2]"], "definition": "The crystal's (1 1 1) planes, whose normal is z, are sheared evenly towards [-1 -1 2], which is x, with its atoms and the other five stresses relaxed. The ideal strength is the first peak of the true stress against the engineering strain, along a path that keeps the cell's periodicity and the symmetry that the load leaves. It is an upper bound for a crystal with no defects, and real ones usually fail far below it.", "method": "r²SCAN, PBEsol and RPBE each relaxed the crystal and followed its own path, in VASP 6.6.1 (a patched build), in a cell of 1 atom with 19,683 k-points and Methfessel–Paxton smearing of 0.16 eV. All values are from plane waves to 600 eV and the PAW dataset Pd_sv_GW. Stresses were corrected for the basis's Pulay stress. An optimiser of ours relaxed whatever the load's symmetry leaves free, until what was left should change the stress by about 1% or 0.02 GPa, though a point, even the peak, can be some 6% high where the crystal is about to give way. The highest point was then nudged, within that symmetry, and relaxed again more tightly. A fall of under 2% or 0.12 GPa isn't counted as a peak. The peak is the highest calculated point, so its strain can be off by half a step, and its stress can be about 2% low. The runs had no spin, and at the highest stress a start from parallel moments found no lower state. r²SCAN's path was tested near its highest stress, and further back if it was unstable there. The test took the phonons by finite displacements (Phonopy), at the 32 wavevectors of a supercell of 32 atoms with 168 k-points, and long waves in every direction from the elastic constants under that stress. It misses instabilities at other wavevectors, and any that has healed by that strain. Wavevectors are in the conventional cell's reciprocal vectors. There is no spin–orbit coupling, zero-point motion or temperature.", "known_errors": "On the cases calculated so far, the main method missed its check against published measurements, most of them taken from abstracts or at second hand: a crystal's lowest limit in shear differed from the stress at an indenter's first pop-in by 38% (1.9 GPa) at the median of 22 crystals, and was the higher in 12, and the order was right in 83% of the pairs whose measurements differ by over 30%. In a sample of cases, a finer k-mesh with less smearing moved most peaks by under 1%, but several metals' by up to 7%. Where a curve pauses, the mesh can also decide whether that pause counts as the first peak, and so change the value severalfold. Single points in a second code, our DFT code, on the same structures gave most peak stresses within 2%, and all over 1 GPa within 6%. A metal's first slope is less certain than its peak. ", "doubts": ["r²SCAN gives the unstrained Pd moments of up to 0.46 μB, which lower it by 13 meV an atom. It isn't a ferromagnet, so that was taken as the functional's error, and its own atoms were given no moments."], "peak_stress_GPa": {"r2SCAN": 6.49, "PBEsol": 8.37, "RPBE": 6.12}, "agreement": "The methods span 2.25 GPa, or 32% of their mean size.", "strain_at_the_peak_percent": {"r2SCAN": 26.2, "PBEsol": 28.0, "RPBE": 28.0}, "how_the_path_ends": {"r2SCAN, PBEsol and RPBE": "The stress passes through a smooth peak."}, "earlier_instability": "In r²SCAN the path becomes unstable at about 10.0% strain and 3.32 GPa, which is 51% of its highest stress, by a long elastic wave that runs along about (-0.3, 0, 0.9) in x, y and z and moves the atoms along (0, 1, 0). Beyond that the crystal would leave this path. It may fail there, or turn into a less symmetric form that carries more, which wasn't followed.", "peak_stress_over_modulus_under_this_load_r2SCAN": 0.228, "unstrained_crystal": {"space_group": "Fm-3m (225)", "conventional_cell_to_which_the_indices_refer": {"r2SCAN": {"a_ang": 3.91}, "PBEsol": {"a_ang": 3.876}, "RPBE": {"a_ang": 3.979}}, "modulus_under_this_load_from_the_elastic_constants_r2SCAN_GPa": 28.4, "the_same_from_a_parabola_through_the_path's_first_three_points_r2SCAN_GPa": 29.1, "structure_r2SCAN": {"cell_ang": [[0.798, -1.382, 2.257], [0.798, 1.382, 2.257], [-1.596, 0.0, 2.257]], "atoms_ang": ["Pd 0.000 0.000 0.000"]}}, "path_r2SCAN": {"columns": ["strain_percent", "stress_GPa", "energy_meV_per_atom", "volume_change_percent", "strain_along_z_percent", "the_Pd–Pd_bond_that_stretches_most_ang"], "rows": ["0.0 | 0.0 | 0.0 | 0.0 | 0.0 | 2.765", "1.4 | 0.42 | 0.3 | 0.0 | 0.0 | 2.773", "3.5 | 1.12 | 1.8 | 0.0 | 0.1 | 2.788", "7.0 | 2.29 | 7.4 | 0.2 | 0.5 | 2.818", "10.5 | 3.5 | 16.8 | 0.4 | 1.3 | 2.856", "14.0 | 4.69 | 30.3 | 0.8 | 2.4 | 2.901", "17.5 | 5.59 | 47.3 | 1.3 | 3.8 | 2.953", "21.0 | 6.1 | 66.8 | 1.9 | 5.2 | 3.01", "21.9 | 6.2 | 71.9 | 2.1 | 5.6 | 3.024", "22.8 | 6.28 | 77.0 | 2.2 | 6.0 | 3.038", "23.6 | 6.36 | 82.2 | 2.4 | 6.3 | 3.052", "24.5 | 6.42 | 87.4 | 2.6 | 6.6 | 3.066", "25.4 | 6.47 | 92.8 | 2.7 | 7.0 | 3.08", "26.2 | 6.49 | 98.0 | 2.9 | 7.3 | 3.094", "28.0 | 6.47 | 108.7 | 3.3 | 8.0 | 3.123", "31.5 | 6.27 | 129.5 | 4.0 | 9.3 | 3.18"]}, "tests_of_stability_r2SCAN": {"columns": ["strain_percent", "lowest_phonon", "stiffness_of_the_softest_long_wave_GPa"], "rows": ["10.5 | 2.27 THz at q = (0.5, -0.5, 0) | -1.2", "14.0 | 1.81 THz at q = (0.5, 0.5, 0.5) | -5.1", "17.5 | 1.20 THz at q = (0.5, 0.5, 0.5) | -5.7", "22.8 | 0.73i THz at q = (0.5, 0.5, 0.5) | -6.3"]}, "path_PBEsol_strain_percent_and_stress_GPa": "0.0 0.0; 1.4 0.54; 3.5 1.46; 7.0 3.05; 10.5 4.62; 14.0 6.15; 17.5 7.34; 21.0 8.08; 24.5 8.36; 28.0 8.37; 31.5 8.14", "path_RPBE_strain_percent_and_stress_GPa": "0.0 0.0; 1.4 0.4; 3.5 1.06; 7.0 2.2; 10.5 3.36; 14.0 4.48; 17.5 5.34; 21.0 5.83; 24.5 6.06; 28.0 6.12; 31.5 5.95", "at_the_highest_stress_r2SCAN": {"space_group": "C2/m (12)", "stresses_xx_yy_zz_yz_xz_xy_GPa_tension_positive": [-0.01, -0.01, -0.01, 0.0, 6.49, 0.0], "bonds_in_the_cell_with_their_lengths_unstrained_and_here_ang": ["2 Pd–Pd: 2.76 to 3.09", "2 Pd–Pd: 2.76 to 2.72", "1 Pd–Pd: 2.76 to 2.68", "1 Pd–Pd: 2.76 to 2.62"], "structure": {"cell_ang": [[1.383, -1.339, 2.422], [1.383, 1.339, 2.422], [-0.988, 0.0, 2.422]], "atoms_ang": ["Pd 0.000 0.000 0.000"]}}, "run_times": ["r²SCAN relaxation of the crystal, in VASP (1 atoms): 197 s on 16 vCPUs (AMD EPYC).", "r²SCAN relaxations along the path, in VASP, 5 runs (1 atoms): 1,101 to 1,386 s each on 16 vCPUs (AMD EPYC, Intel Xeon).", "r²SCAN single point at the peak, and a trial of moments, in VASP (1 atoms): 1,212 s on 16 vCPUs (AMD EPYC).", "r²SCAN phonons and stiffness of the unstrained crystal, in VASP (32 atoms): 3,140 s on 32 vCPUs (Intel Xeon).", "r²SCAN phonons and stiffness of the strained crystal, in VASP, 4 runs (32 atoms): 10,718 to 15,947 s each on 32 vCPUs (AMD EPYC, Intel Xeon).", "PBEsol relaxation of the crystal, in VASP (1 atoms): 32 s on 16 vCPUs (AMD EPYC).", "PBEsol relaxations along the path, in VASP, 2 runs (1 atoms): 492 to 1,223 s each on 16 vCPUs (AMD EPYC, Intel Xeon).", "RPBE relaxation of the crystal, in VASP (1 atoms): 26 s on 16 vCPUs (AMD EPYC).", "RPBE relaxations along the path, in VASP, 2 runs (1 atoms): 894 to 1,436 s each on 16 vCPUs (AMD EPYC)."]}